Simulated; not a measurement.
{"formula": "Ac2MgIrO6", "space_group": "P2_1/c", "property": "Bader charges", "method": {"name": "r²SCAN, with Bader's analysis of the density", "program": "our DFT code", "known_error": "In our tests on over 100 crystals, our DFT code's and VASP's mean charges of an element differed by 0.01 e in the median, and by about 0.3 e at most, in perchlorates, where our DFT code's match a calculation with all the electrons."}, "notes": ["A Bader charge is not an oxidation state: in a salt it's usually smaller, and in an alloy it also counts how the atoms share the space.", "Our own script averages the atoms' charges, and gives any maximum of the density on a bond between two like atoms of a non-metal or metalloid to those atoms.", "Electrons between the atoms, as in an electride, count as an atom's unless the density has a maximum there.", "The values leave out spin–orbit coupling.", "The remaining notes are on the crystal's structure and ground state.", "Without a U, r²SCAN can turn an insulating oxide or halide with moments into a metal.", "The magnetic orders were compared without spin–orbit coupling, which is strong on Ir, and can change which is lowest.", "r²SCAN can give a metal moments that are too large, or that the real one lacks, and can choose the wrong order."], "values": {"mean_charges_e": {"Mg": 1.76, "Ac": 2.27, "Ir": 1.69, "O": -1.33}, "mean_basin_volumes_Å3": {"Mg": 4.3, "Ac": 20.1, "Ir": 11.6, "O": 12.1}}, "structure": {"cell": {"a": 5.762, "b": 5.637, "c": 9.825, "beta": 126.1}, "sites": [["Mg", "2a", 0, 0, 0], ["Ac", "4e", 0.2534, 0.0095, 0.7501], ["Ir", "2d", 0.5, 0, 0.5], ["O", "4e", 0.1929, 0.0021, 0.2529], ["O", "4e", 0.2714, 0.7376, 0.0345], ["O", "4e", 0.2944, 0.2444, 0.0315]], "relaxed_in": "r²SCAN", "starting_structure": "a guess, made by putting other elements into another crystal's structure, and relaxing or resizing it with learned potentials"}, "ground_state": {"method": "r²SCAN", "program": "our DFT code", "energy_above_hull_meV_per_atom": 0, "magnetic_order": "ferromagnetic"}, "notes_on_the_results": {"notes": ["The remaining notes are on the crystal's structure and ground state.", "Spin–orbit coupling takes the ground state's density of states at the Fermi level from 0.12 to 0.19 per eV per atom."]}, "run_times": {"this_property": ["Our DFT code, r²SCAN single point with Bader charges (20 atoms, 400 k-points, spin-polarised): 3.8 min on 16 vCPUs (Intel Xeon)."]}}